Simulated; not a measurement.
{"material": "R-3m Ge₄As₂Te₇(0001) on I-4 InPS₄(100)", "family": "junctions of semiconductors and insulators", "design": {"substrate": "InPS4", "film": "Ge4As2Te7", "fit": 1}, "method": "One abrupt interface between two stoichiometric slabs in vacuum, at 0 K, with the film strained to the substrate. Indices are on the axes of each space group's standard setting. Each crystal was relaxed beforehand in r²SCAN+rVV10 in VASP. The learned potential PET-MAD ranked its faces and endings, and with D3 chose the arrangement, and but for magnetic metals and some other magnets set the film's thinning and inner displacements and each slab's far face, which DFT holds as they are. r²SCAN+rVV10 in our DFT code (PAW, 480 eV, dipole correction) relaxed up to 6 Å on each side of the interface, and the same atoms of each slab alone, for up to three pairs of endings. The values are those of the pair with the highest work of separation less the cost of its two cuts, which is the potential's less what the bare slabs gain in DFT. Band edges are those of the unstrained bulk crystals in HSE06, plus any spin–orbit shift, lined up by the atoms' potentials in each slab's middle, and followed to the interface along any field there. The spin–orbit shifts of Ge₄As₂Te₇ are HSE06's own, on that build. They're how far the whole zone's edges move, against the mean potential, when the coupling is turned on. The spin–orbit shifts of InPS₄ are from r²SCAN in VASP. A bare slab's levels follow its field only until a band edge reaches the Fermi level, but the dipole follows it all the way, as the joined cell's levels do.", "check_against_measurements": {"summary": "The valence offsets were compared with published measurements on 103 pairs, whatever face was measured, and the conduction offsets on 40, many of them derived from measured gaps. They were 0.91 and 0.93 eV off (root mean square). Half of the valence offsets were within 0.38 eV, but 19 missed by over 1 eV, and the worst by 3.9 eV. Sorted afterwards, those with a face that is said to be made neutral by a partly filled plane, or with a warning of a field, did no better than predicting no change, and those with a gap of over 6 eV were about 1.2 eV off. The work and the dipole are unchecked. About a fifth of the library was added after this comparison: most of its magnets, ordered alloys and semimetals, every crystal of over 24 atoms, and those with Pr, Nd or a noble gas.", "properties": {"valence offset": {"bar": "missed, with a mean error in a change of 0.92 eV, against a bar of 0.35 and 1.76 for predicting no change", "least_change_taken_as_resolved": "0.95 eV"}, "conduction offset": {"bar": "missed, with a mean error in a change of 0.70 eV, against a bar of 0.35 and 1.42 for predicting no change", "least_change_taken_as_resolved": "0.95 eV"}}}, "known_limit": "Our DFT code often warns that a k-mesh, which is shifted off Γ, lacks the crystal's symmetry. For 107 bulk crystals with that warning, the HSE06 gaps were within 0.1 eV of VASP's. Its effect on the slabs is untested.", "warnings": ["Nothing tests how far the two crystals would react in time, or whether this interface could be grown. Other faces, endings or oxygen contents can give very different values."], "caution": "Some of these results are doubtful; see the notes after them.", "substrate": {"formula": "InPS4", "space_group": "I-4", "lattice_lengths_A": [5.637, 5.637, 9.058], "face": "(100)", "cells_in_the_ending": 1, "outer_planes_before_relaxing": "S₂, InP at 1.3 Å, S₂ at 2.6 Å, S₂ at 2.9 Å (the cut goes through a plane of S₃, and leaves it partly filled, with S₂)", "on_the_relaxed_bare_face": "each element's outermost atom lies at a depth of 0.0 Å for S, 1.2 Å for P and 2.0 Å for In", "hse06_gap_eV": 3.47, "r2scan_rvv10_gap_without_spin_orbit_coupling_eV": 2.81, "spin_orbit_coupling_included": true, "bare_ionisation_energy_eV": 7.36, "bare_electron_affinity_eV": 3.9}, "film": {"formula": "Ge4As2Te7", "space_group": "R-3m", "lattice_lengths_A": [4.142, 4.142, 70.963], "face": "(0001)", "cells_in_the_ending": 1, "outer_planes_before_relaxing": "Te, As at 1.5 Å", "on_the_relaxed_bare_face": "each element's outermost atom lies at a depth of 0.0 Å for Te, 1.5 Å for As and 5.1 Å for Ge", "note": "The lattice lengths are the unstrained crystal's, and the bare levels the strained film's.", "hse06_gap_eV": 0.12, "r2scan_rvv10_gap_without_spin_orbit_coupling_eV": 0.11, "spin_orbit_coupling_included": true, "bare_ionisation_energy_eV": 4.49, "bare_electron_affinity_eV": 4.37}, "fit": "7 cells of Ge₄As₂Te₇(0001) on 2 of InPS₄(100), with [41-50] along [011], in 102.1 Å² and 175 atoms; the film is strained by +2.9% and −4.6% in the plane and +1.6% along its normal", "values": {"valence_offset_eV": 2.85, "conduction_offset_eV": -0.5, "work_of_separation_J_per_m2": 0.17, "shortest_distance_across_A": 3.52, "interface_dipole_eV": -0.09, "alignment": "straddling (type I), with the lower conduction edge in Ge₄As₂Te₇ and the higher valence edge in Ge₄As₂Te₇"}, "standard_errors": {"valence_offset_eV": 0.05, "conduction_offset_eV": 0.05, "interface_dipole_eV": 0.05}, "definitions": {"valence_offset_eV": "The film's valence edge less the substrate's.", "conduction_offset_eV": "The film's conduction edge less the substrate's.", "work_of_separation_J_per_m2": "The energy to part the interface into two relaxed slabs, with the film still strained.", "shortest_distance_across_A": "The shortest distance between an atom of the substrate and one of the film.", "interface_dipole_eV": "How far joining raises the film's levels against the substrate's, from where a common vacuum level puts them.", "standard_errors": "Rough allowances for tied endings, a field in a slab, charge in r²SCAN's bands or a semimetal's gap on the k-mesh. They aren't statistical, and leave out the method's own error."}, "search": ["the learned potential PET-MAD, with D3's dispersion, relaxed 32 placings, and has a work of separation of 0.20 J/m² for this one", "InPS₄ ends, before relaxing and in one cell of its face, in S₂, InP at 1.3 Å, S₂ at 2.6 Å, S₂ at 2.9 Å (the cut goes through a plane of S₃, and leaves it partly filled, with S₂)", "Ge₄As₂Te₇ ends, before relaxing and in one cell of its face, in Te, As at 1.5 Å"], "other_endings": [], "bonding": "shortest distance across 3.52 Å (Te–S, the film's atom first); contacts within 1.17 times their covalent radii and 0.7 Å of both atoms' shortest: none", "structure": {"cell_A": [[5.637, 9.058, 0.0], [-5.637, 9.058, 0.0], [0.0, 0.0, 57.6]], "symbols": "S S In P S S S S In P S S S S In P S S S S In P S S S S In P S S S S In P S S S S In P S S S S In P S S S S In P S S S S In P S S S S In P S S S S In P S S S S In P S S S S In P S S Te As Te Ge Te Ge Te Ge Te Ge Te As Te Te As Te Ge Te Ge Te Ge Te Ge Te As Te Te As Te Ge Te Ge Te Ge Te Ge Te As Te Te As Te Ge Te Ge Te Ge Te Ge Te As Te Te As Te Ge Te Ge Te Ge Te Ge Te As Te Te As Te Ge Te Ge Te Ge Te Ge Te As Te Te As Te Ge Te Ge Te Ge Te Ge Te As Te", "substrate_atoms": 84, "positions_from_the_learned_potential_A": [[3.79, 7.94, 7.05], [1.34, 5.67, 7.2], [-0.46, 17.26, 9.05], [2.59, 6.72, 8.21], [-1.56, 14.78, 9.36], [1.82, 7.91, 9.76], [1.07, 3.35, 9.87], [-1.4, 10.26, 10.12], [2.82, 4.53, 11.21], [-0.01, 2.24, 11.21], [-4.31, 10.2, 12.28], [-1.09, 12.4, 12.56], [3.91, 7.87, 12.68], [1.47, 5.71, 12.94], [0.0, 0.0, 14.03], [2.82, 6.79, 14.03], [-1.47, 14.77, 15.12], [1.73, 7.87, 15.38], [1.09, 3.34, 15.5], [-1.35, 10.24, 15.76], [2.82, 4.53, 16.85], [0.0, 2.26, 16.85], [-4.29, 10.24, 17.94], [-1.09, 12.4, 18.2], [3.91, 7.87, 18.32], [1.47, 5.71, 18.58], [0.0, 0.0, 19.67], [2.82, 6.79, 19.67], [-1.47, 14.77, 20.76], [1.73, 7.89, 21.01], [1.06, 3.43, 21.2], [-1.31, 10.21, 21.45], [-2.78, 13.6, 22.51], [0.01, 2.28, 22.52], [-4.2, 10.31, 23.59], [-1.09, 12.4, 23.89], [3.83, 7.93, 23.97], [1.57, 5.74, 24.36], [0.5, 17.3, 24.58], [3.06, 6.73, 25.5], [-1.34, 14.69, 26.49], [1.84, 7.96, 26.66], [-1.84, 7.94, 7.05], [1.34, 14.73, 7.2], [-0.46, 8.21, 9.05], [-3.05, 6.72, 8.21], [-1.56, 5.72, 9.36], [-3.82, 7.91, 9.76], [1.07, 12.41, 9.87], [4.23, 10.26, 10.12], [-2.82, 4.53, 11.21], [-0.01, 11.3, 11.21], [1.33, 10.2, 12.28], [-1.09, 3.34, 12.56], [-1.73, 7.87, 12.68], [1.47, 14.77, 12.94], [0.0, 9.06, 14.03], [-2.82, 6.79, 14.03], [-1.47, 5.71, 15.12], [-3.91, 7.87, 15.38], [1.09, 12.4, 15.5], [4.29, 10.24, 15.76], [2.82, 13.59, 16.85], [0.0, 11.32, 16.85], [1.35, 10.24, 17.94], [-1.09, 3.34, 18.2], [-1.73, 7.87, 18.32], [1.47, 14.77, 18.58], [0.0, 9.06, 19.67], [-2.82, 6.79, 19.67], [-1.47, 5.71, 20.76], [-3.9, 7.89, 21.01], [1.07, 12.47, 21.21], [4.33, 10.22, 21.44], [-2.78, 4.55, 22.52], [0.01, 11.33, 22.53], [1.44, 10.31, 23.6], [-1.08, 3.34, 23.89], [-1.78, 7.85, 23.93], [1.56, 14.79, 24.37], [0.5, 8.25, 24.61], [-2.59, 6.74, 25.5], [-1.39, 5.67, 26.58], [-3.76, 8.03, 26.62], [0.75, 4.86, 50.55], [1.78, 13.05, 48.98], [-1.77, 4.36, 47.06], [-3.27, 6.04, 45.4], [1.33, 12.93, 43.55], [-1.68, 4.3, 41.84], [-3.52, 6.02, 40.01], [1.55, 12.92, 38.26], [-1.91, 4.29, 36.49], [3.15, 11.2, 34.7], [1.3, 12.86, 33.01], [-1.8, 4.22, 31.1], [-1.21, 12.38, 29.58], [3.17, 11.33, 50.55], [-1.44, 10.46, 48.98], [0.65, 10.83, 47.06], [-0.86, 12.51, 45.4], [-1.89, 10.34, 43.55], [0.74, 10.77, 41.84], [-1.11, 12.49, 40.01], [-1.67, 10.34, 38.26], [0.51, 10.76, 36.49], [-0.07, 8.61, 34.7], [-1.93, 10.28, 33.0], [0.59, 10.69, 31.11], [-4.47, 9.82, 29.6], [-4.08, 10.03, 50.55], [2.59, 9.17, 48.98], [4.67, 9.53, 47.06], [3.17, 11.21, 45.4], [2.13, 9.05, 43.55], [4.76, 9.48, 41.84], [2.92, 11.2, 40.01], [2.35, 9.04, 38.26], [4.53, 9.47, 36.49], [3.96, 7.32, 34.7], [2.09, 9.0, 33.01], [4.63, 9.39, 31.16], [-0.42, 8.51, 29.56], [3.97, 7.44, 50.55], [-0.63, 6.58, 48.98], [1.45, 6.95, 47.06], [-0.05, 8.62, 45.4], [-1.09, 6.46, 43.55], [1.54, 6.89, 41.84], [-0.3, 8.61, 40.01], [-0.87, 6.45, 38.26], [1.31, 6.88, 36.49], [0.74, 4.73, 34.7], [-1.14, 6.41, 32.99], [1.46, 6.81, 31.15], [-3.62, 5.88, 29.57], [-3.27, 6.15, 50.55], [-2.24, 14.34, 48.98], [-0.16, 14.71, 47.06], [3.98, 7.33, 45.4], [2.94, 5.17, 43.55], [-0.07, 14.65, 41.84], [3.73, 7.32, 40.01], [3.16, 5.16, 38.26], [-0.3, 14.65, 36.49], [-0.87, 12.5, 34.7], [2.89, 5.11, 33.01], [-0.15, 14.57, 31.16], [0.45, 4.62, 29.59], [-0.86, 12.62, 50.55], [0.17, 2.7, 48.98], [-3.38, 12.12, 47.06], [0.75, 4.74, 45.4], [-0.28, 2.58, 43.55], [-3.29, 12.06, 41.84], [0.5, 4.73, 40.01], [-0.06, 2.57, 38.26], [-3.52, 12.06, 36.49], [-4.09, 9.91, 34.7], [-0.32, 2.54, 33.03], [-3.43, 11.99, 31.14], [2.81, 11.08, 29.57], [-0.05, 8.74, 50.55], [-4.66, 7.87, 48.98], [-2.58, 8.24, 47.06], [-4.08, 9.92, 45.4], [0.52, 16.81, 43.55], [-2.48, 8.18, 41.84], [-4.33, 9.91, 40.01], [0.74, 16.81, 38.26], [-2.71, 8.18, 36.49], [-3.29, 6.02, 34.7], [0.48, 16.76, 33.01], [-2.59, 8.1, 31.13], [3.68, 7.22, 29.63]], "relaxed_positions_A": [[3.79, 7.94, 7.05], [1.34, 5.67, 7.2], [-0.46, 17.26, 9.05], [2.59, 6.72, 8.21], [-1.56, 14.78, 9.36], [1.82, 7.91, 9.76], [1.07, 3.35, 9.87], [-1.4, 10.26, 10.12], [2.82, 4.53, 11.21], [-0.01, 2.24, 11.21], [-4.31, 10.2, 12.28], [-1.09, 12.4, 12.56], [3.91, 7.87, 12.68], [1.47, 5.71, 12.94], [0.0, 0.0, 14.03], [2.82, 6.79, 14.03], [-1.47, 14.77, 15.12], [1.73, 7.87, 15.38], [1.09, 3.34, 15.5], [-1.35, 10.24, 15.76], [2.82, 4.53, 16.85], [0.0, 2.26, 16.85], [-4.29, 10.24, 17.94], [-1.09, 12.4, 18.2], [3.91, 7.87, 18.32], [1.47, 5.71, 18.58], [0.0, 0.0, 19.67], [2.82, 6.79, 19.67], [-1.47, 14.77, 20.76], [1.73, 7.89, 21.02], [1.07, 3.43, 21.18], [-1.33, 10.24, 21.4], [-2.8, 13.61, 22.53], [0.01, 2.27, 22.5], [-4.22, 10.27, 23.54], [-1.08, 12.39, 23.88], [3.83, 7.94, 23.94], [1.56, 5.74, 24.37], [0.45, 17.31, 24.66], [3.07, 6.73, 25.49], [-1.29, 14.7, 26.44], [1.87, 7.94, 26.69], [-1.84, 7.94, 7.05], [1.34, 14.73, 7.2], [-0.46, 8.21, 9.05], [-3.05, 6.72, 8.21], [-1.56, 5.72, 9.36], [-3.82, 7.91, 9.76], [1.07, 12.41, 9.87], [4.23, 10.26, 10.12], [-2.82, 4.53, 11.21], [-0.01, 11.3, 11.21], [1.33, 10.2, 12.28], [-1.09, 3.34, 12.56], [-1.73, 7.87, 12.68], [1.47, 14.77, 12.94], [0.0, 9.06, 14.03], [-2.82, 6.79, 14.03], [-1.47, 5.71, 15.12], [-3.91, 7.87, 15.38], [1.09, 12.4, 15.5], [4.29, 10.24, 15.76], [2.82, 13.59, 16.85], [0.0, 11.32, 16.85], [1.35, 10.24, 17.94], [-1.09, 3.34, 18.2], [-1.73, 7.87, 18.32], [1.47, 14.77, 18.58], [0.0, 9.06, 19.67], [-2.82, 6.79, 19.67], [-1.47, 5.71, 20.76], [-3.9, 7.89, 21.02], [1.08, 12.47, 21.18], [4.3, 10.24, 21.4], [-2.81, 4.56, 22.53], [0.01, 11.32, 22.51], [1.41, 10.26, 23.57], [-1.09, 3.33, 23.88], [-1.78, 7.9, 23.9], [1.55, 14.8, 24.36], [0.45, 8.25, 24.72], [-2.57, 6.75, 25.48], [-1.33, 5.71, 26.52], [-3.76, 8.02, 26.63], [0.75, 4.86, 50.57], [1.78, 13.06, 49.0], [-1.78, 4.36, 47.08], [-3.28, 6.04, 45.42], [1.32, 12.93, 43.57], [-1.68, 4.3, 41.85], [-3.53, 6.03, 40.03], [1.54, 12.93, 38.28], [-1.91, 4.3, 36.51], [3.15, 11.21, 34.72], [1.28, 12.87, 33.02], [-1.77, 4.22, 31.1], [-1.22, 12.38, 29.59], [3.16, 11.33, 50.57], [-1.44, 10.47, 49.0], [0.64, 10.83, 47.08], [-0.86, 12.51, 45.42], [-1.9, 10.35, 43.57], [0.73, 10.77, 41.85], [-1.11, 12.5, 40.03], [-1.68, 10.34, 38.28], [0.5, 10.77, 36.51], [-0.07, 8.62, 34.72], [-1.95, 10.29, 33.01], [0.6, 10.68, 31.08], [-4.48, 9.81, 29.6], [-4.09, 10.04, 50.57], [2.58, 9.17, 49.0], [4.67, 9.54, 47.08], [3.16, 11.22, 45.42], [2.13, 9.05, 43.57], [4.76, 9.48, 41.85], [2.91, 11.2, 40.03], [2.35, 9.05, 38.28], [4.53, 9.47, 36.51], [3.95, 7.32, 34.72], [2.07, 9.0, 33.01], [4.64, 9.39, 31.14], [-0.43, 8.51, 29.57], [3.97, 7.45, 50.57], [-0.64, 6.58, 49.0], [1.45, 6.95, 47.08], [-0.06, 8.63, 45.42], [-1.1, 6.46, 43.57], [1.54, 6.89, 41.85], [-0.31, 8.62, 40.03], [-0.88, 6.46, 38.28], [1.31, 6.89, 36.51], [0.73, 4.74, 34.72], [-1.15, 6.41, 32.99], [1.47, 6.81, 31.16], [-3.62, 5.88, 29.6], [-3.28, 6.16, 50.57], [-2.25, 14.35, 49.0], [-0.17, 14.71, 47.08], [3.97, 7.33, 45.42], [2.93, 5.17, 43.57], [-0.07, 14.66, 41.85], [3.72, 7.32, 40.03], [3.15, 5.16, 38.28], [-0.3, 14.65, 36.51], [-0.88, 12.5, 34.72], [2.88, 5.12, 33.0], [-0.13, 14.56, 31.16], [0.43, 4.62, 29.59], [-0.86, 12.63, 50.57], [0.17, 2.7, 49.0], [-3.39, 12.13, 47.08], [0.75, 4.75, 45.42], [-0.29, 2.58, 43.57], [-3.29, 12.07, 41.85], [0.5, 4.73, 40.03], [-0.07, 2.58, 38.28], [-3.53, 12.06, 36.51], [-4.1, 9.91, 34.72], [-0.33, 2.54, 33.03], [-3.41, 11.99, 31.12], [2.79, 11.08, 29.57], [-0.06, 8.74, 50.57], [-4.67, 7.88, 49.0], [-2.58, 8.24, 47.08], [-4.08, 9.92, 45.42], [0.52, 16.82, 43.57], [-2.49, 8.19, 41.85], [-4.33, 9.91, 40.03], [0.74, 16.81, 38.28], [-2.72, 8.18, 36.51], [-3.29, 6.03, 34.72], [0.47, 16.77, 33.01], [-2.58, 8.1, 31.11], [3.66, 7.22, 29.64]], "largest_force_eV_per_A": 0.015}, "notes_on_the_results": {"warnings": ["InPS₄'s bare levels, and so the dipole, are those of its partly filled plane, and may be far from a real surface's. So may the line-up, where the crystals hardly bond.", "The slab of Ge₄As₂Te₇ carries a field, by which its levels are put 0.34 eV higher at the interface than in its middle. The values are less sure for that.", "Spin–orbit coupling may close or invert Ge₄As₂Te₇'s gap, so its edges may be out by a few tenths of an eV.", "The comparison with measurements had no search of the whole zone, and took every spin–orbit shift from r²SCAN, so it doesn't test how the edges of Ge₄As₂Te₇ are found here."]}, "run_times": ["structure search with the learned potential PET-MAD and D3 (175 atoms): 380 s on 16 vCPUs (AMD EPYC).", "r²SCAN+rVV10 potentials and edges of a bulk crystal in our DFT code, 2 runs (6 to 13 atoms): 8 to 9 s each on 16 vCPUs (AMD EPYC).", "HSE06 band edges of a bulk crystal in our DFT code, 2 runs (6 to 13 atoms): 31 to 43 s each on 16 vCPUs (AMD EPYC, Intel Xeon).", "r²SCAN+rVV10 relaxation of a slab in our DFT code, 3 runs (84 to 175 atoms): 73 to 575 s each on 16 vCPUs (AMD EPYC, Intel Xeon).", "r²SCAN+rVV10 single point of a slab in our DFT code, 3 runs (84 to 175 atoms): 39 to 168 s each on 16 vCPUs (AMD EPYC, Intel Xeon).", "HSE06 band edges of InPS₄, at listed points and over the zone, in our DFT code (6 atoms): 10 s on 16 vCPUs (AMD EPYC).", "HSE06 band edges of Ge₄As₂Te₇, at listed points and over the zone, in our DFT code (13 atoms): 103 s on 16 vCPUs (AMD EPYC).", "HSE06 band edges of Ge₄As₂Te₇ over the zone, without and with spin–orbit coupling, each started from r²SCAN, in our DFT code (13 atoms): 436 s on 16 vCPUs (Intel Xeon)."]}